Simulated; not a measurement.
{"property": "segregation of a dopant, solute or vacancy to a planar fault", "host": "AlAs", "host_structure": "zinc-blende", "fault": "intrinsic stacking fault on (1 1 1)", "guest": "Ti on a site of Al, at a charge of +1", "series": ["Guests on sites of Al at the intrinsic stacking fault on (1 1 1) in zinc-blende AlAs"], "definition": "A segregation energy is that of the cell with the guest at a site, less that with it at the reference, 12.7 Å from the fault's middle. A negative one means that the fault binds the guest. The cell has a uniform background of opposite charge, and no free carriers. The record is for this charge alone, which needn't be the stable one. The fault is polar: in r²SCAN an electron's potential energy steps by +0.049 eV across it, as the height rises towards the cation face. So a positive guest lies 0.049 eV higher anywhere below the fault, until free carriers screen the step. Its energies are shifted to count from the crystal on the other side, with the repeated cell's own field taken out. Every method takes r²SCAN's step, so they agree more than they otherwise would.", "method": "r²SCAN, with plane waves and PAW, in a fixed periodic cell of 192 sites, in which the faults lie 26 Å apart and the guest 13.9 Å from its images. The learned potential PET-MAD, which knows no charge, relaxed 20 starts, with the guest or its neighbours pushed off each site. r²SCAN relaxed every atom, from each ideal site, shaken and without symmetry. The plane waves faded out smoothly about a cutoff of 390 eV, with Gaussian smearing of 0.01 eV, and energies are taken to zero width. The k-mesh was 2×2×1, shifted off Γ. The DFT code's search for lower electronic states ran on each final structure, and included magnetic ones. HSE06 and PBEsol repeated the main sites as single points on r²SCAN's structures, at 330 and 330 eV. The structures were scaled by 0.999 for PBEsol, which brings the pure host to that functional's own volume. There is no spin–orbit coupling, and no vibration or temperature. Neighbours are listed out to 3.00 Å, or to 1.22 times the nearest one's distance if that is more.", "known_errors": "No segregation energy has been checked against a measurement. Wider or longer cells moved ten guests' energies by 0.003 eV (3%) on average, and at most by 0.019. A search with about three times the starts, and harder shakes, changed one of 32 cases drawn at random by over 0.01 eV: an interstitial H, by 0.08. None of those guests had a lone pair.", "segregation_energy_on_the_site_nearest_the_fault's_middle_eV": {"r2SCAN": -0.019, "HSE06": -0.017, "PBEsol": -0.019}, "agreement": "The methods agree on the sign. They span 0.002, or 11% of their mean size.", "sites": [{"height_ang": 0.41, "segregation_energy_eV": {"r2SCAN": -0.019, "HSE06": -0.017, "PBEsol": -0.019}, "r2SCAN": {"without_the_guest": {"stacking": "hexagonal", "neighbours_ang": "3 As at 2.461, 1 As at 2.467", "bader_charge_e": 2.11}, "neighbours_ang": "4 As at 2.478", "move_off_the_site_ang": 0.03, "bader_charge_e": 1.57, "gap_on_a_mesh_that_misses_the_band_edges_eV": 1.13}}, {"height_ang": -2.88, "segregation_energy_eV": {"r2SCAN": 0.007, "HSE06": 0.008, "PBEsol": 0.003}, "r2SCAN": {"without_the_guest": {"stacking": "hexagonal", "neighbours_ang": "3 As at 2.461, 1 As at 2.467", "bader_charge_e": 2.11}, "neighbours_ang": "1 As at 2.467, 3 As at 2.478", "move_off_the_site_ang": 0.01, "bader_charge_e": 1.56, "gap_on_a_mesh_that_misses_the_band_edges_eV": 1.11}}, {"height_ang": 3.7, "segregation_energy_eV": {"r2SCAN": -0.012}, "r2SCAN": {"without_the_guest": {"stacking": "cubic", "neighbours_ang": "4 As at 2.459", "bader_charge_e": 2.11}, "neighbours_ang": "3 As at 2.477, 1 As at 2.482", "move_off_the_site_ang": 0.05, "bader_charge_e": 1.57, "gap_on_a_mesh_that_misses_the_band_edges_eV": 1.1}}, {"height_ang": 10.25, "segregation_energy_eV": {"r2SCAN": 0.001}, "r2SCAN": {"without_the_guest": {"stacking": "cubic", "neighbours_ang": "4 As at 2.459", "bader_charge_e": 2.11}, "neighbours_ang": "4 As at 2.476", "move_off_the_site_ang": 0.0, "bader_charge_e": 1.56, "gap_on_a_mesh_that_misses_the_band_edges_eV": 1.05}}, {"height_ang": -12.72, "role": "the reference", "stands_at_eV": 0.049, "r2SCAN": {"without_the_guest": {"stacking": "cubic", "neighbours_ang": "4 As at 2.459", "bader_charge_e": 2.11}, "neighbours_ang": "4 As at 2.475", "move_off_the_site_ang": 0.0, "bader_charge_e": 1.56, "gap_on_a_mesh_that_misses_the_band_edges_eV": 1.03}}], "clean_fault_r2SCAN": {"energy_mJ_per_m2": 27.0, "expansion_along_the_normal_ang": 0.024, "volume_for_each_site_ang3": 22.91}, "perfect_crystal_r2SCAN": {"space_group": "F-43m (216)", "unstrained_cell_to_which_the_indices_refer": {"a_ang": 5.679, "b_ang": 5.679, "c_ang": 5.679, "alpha": 90.0, "beta": 90.0, "gamma": 90.0}, "bulk_modulus_at_fixed_shape_and_sites_GPa": 76, "unstrained_gap_eV": 1.81}, "structures_r2SCAN": {"about": "The atoms are those nearest the guest, in Å from it, with z along the fault's normal.", "cell_ang": [[12.047, -6.955, 0.0], [0.0, 13.91, 0.0], [0.0, 0.0, 26.253]], "at_a_height_of_0.41_ang": ["Ti 0.000 0.000 0.000", "As 0.001 -0.001 2.477", "As -2.033 -1.175 -0.795", "As 0.001 2.349 -0.794", "As 2.034 -1.174 -0.794", "Al -2.014 -1.164 -3.292", "Al 0.002 2.327 -3.291", "Al 2.017 -1.164 -3.291", "Al -4.049 0.019 0.052", "Al -2.041 3.497 0.052", "Al 2.043 3.497 0.052", "Al -2.006 -3.518 0.053", "Al 4.050 0.019 0.052", "Al 2.009 -3.517 0.053", "Al -2.034 -1.175 3.327", "Al 0.001 2.350 3.327", "Al 2.037 -1.176 3.327", "As 0.002 0.000 -4.086"], "at_the_reference": ["Ti 0.000 0.000 0.000", "As 0.000 0.000 2.474", "As 2.021 1.167 -0.826", "As 0.000 -2.333 -0.826", "As -2.021 1.167 -0.826", "Al 2.005 3.513 0.015", "Al 4.044 -0.020 0.015", "Al -2.039 -3.492 0.015", "Al 2.039 -3.492 0.015", "Al -4.044 -0.020 0.015", "Al -2.005 3.512 0.015", "Al 2.006 1.158 -3.321", "Al -2.039 -1.177 3.295", "Al 2.039 -1.177 3.295", "Al 0.000 -2.316 -3.321", "Al -2.006 1.158 -3.321", "Al 0.000 2.355 3.295"]}, "run_times": ["r²SCAN relaxation of the perfect crystal, in the DFT code (2 atoms): 7 s on 8 vCPUs (AMD EPYC).", "r²SCAN relaxation of a fault, with single points of it and of the perfect crystal, in the DFT code, 2 runs (16 to 28 atoms): 43 to 103 s each on 16 vCPUs (AMD EPYC).", "a search of a guest's sites and forms on the learned potential PET-MAD (192 atoms): 119 s on 16 vCPUs (AMD EPYC).", "r²SCAN runs of the wide cell without a guest, in the DFT code, 2 runs (192 atoms): 33 to 117 s each on 16 vCPUs (AMD EPYC, Intel Xeon).", "r²SCAN relaxation and single point of a guest at one site, in the DFT code, 5 runs (192 atoms): 560 to 1,523 s each on 16 vCPUs (AMD EPYC, Intel Xeon, Intel Xeon 6975P-C).", "HSE06 single points on r²SCAN's structures, in the DFT code (192 atoms): 72 s on one H100.", "PBEsol search for the perfect crystal's volume, in the DFT code (2 atoms): 4 s on 8 vCPUs (AMD EPYC).", "PBEsol single points on r²SCAN's structures, in the DFT code, 3 runs (192 atoms): 257 to 474 s each on 16 vCPUs (Intel Xeon, Intel Xeon 6975P-C, Intel Xeon Platinum 8488C)."]}